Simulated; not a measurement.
{"formula": "Y5O4(SeO3)2Br3", "space_group": "C2/m", "property": "Bader charges", "method": {"name": "r²SCAN, with Bader's analysis of the density", "program": "our DFT code", "known_error": "In our tests on over 100 crystals, our DFT code's and VASP's mean charges of an element differed by 0.01 e in the median, and by about 0.3 e at most, in perchlorates, where our DFT code's match a calculation with all the electrons."}, "notes": ["Sites are numbered by element in the order of the structure's list, and are given only where an element's atoms differ by 0.05 e or more.", "A Bader charge is not an oxidation state: in a salt it's usually smaller, and in an alloy it also counts how the atoms share the space.", "Our own script averages the atoms' charges, and gives any maximum of the density on a bond between two like atoms of a non-metal or metalloid to those atoms.", "The remaining notes are on the crystal's structure and ground state.", "The gap in r²SCAN is typically 20 to 30% too narrow, by our tests."], "structure": {"cell": {"a": 12.211, "b": 5.462, "c": 10.062, "beta": 88.6}, "sites": [["Y", "2a", 0, 0, 0], ["Y", "4i", 0.29, 0, 0.9009], ["Y", "4i", 0.3953, 0, 0.2268], ["Se", "4i", 0.0855, 0, 0.3052], ["Br", "2d", 0, 0.5, 0.5], ["Br", "4i", 0.1785, 0, 0.6401], ["O", "4i", 0.2181, 0, 0.2642], ["O", "8j", 0.0492, 0.2377, 0.1986], ["O", "8j", 0.1454, 0.253, 0.9426]], "relaxed_in": "r²SCAN", "starting_structure": "a guess, made by putting other elements into another crystal's structure, and relaxing or resizing it with learned potentials"}, "values": {"mean_charges_e": {"Y": 2.25, "Se": 2.11, "Br": -0.74, "O": -1.32}, "charges_of_unlike_sites_e": {"Y1": 2.28, "Y2": 2.23, "Y3": 2.25, "O1": -1.24, "O2": -1.27, "O3": -1.43}, "mean_basin_volumes_Å3": {"Y": 12.9, "Se": 14.6, "Br": 34.8, "O": 13.7}}, "ground_state": {"method": "r²SCAN", "program": "our DFT code", "energy_above_hull_meV_per_atom": 0, "magnetic_order": "none"}, "run_times": {"this_property": ["Our DFT code, r²SCAN single point with Bader charges (20 atoms, 108 k-points): 7 s on 16 vCPUs (AMD EPYC)."]}}